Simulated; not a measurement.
{"film": "amorphous In–Ga–Zn oxide (In:Ga:Zn = 1:1:4)", "defect": "a doubly ionised oxygen vacancy", "series": "Oxygen vacancies in whole cells of amorphous In–Ga–Zn oxides, from film to film", "method": "Plane-wave PAW DFT in our DFT code, at the one k-point (¼, ¼, ¼) and at the film's own fixed lattice. r²SCAN found the structures, with the middle of a smooth cutoff at 330 eV in the searches and then at 540 eV. HSE06, DD-PBE0 and HISS are single points at those structures, at 510 eV. DD-PBE0 has 1/ε∞ = 0.272 of exact exchange, by the film's calculated ε∞, and HISS is a double range-separated hybrid. An even number of electrons was relaxed without spin, and then tested for a lower magnetic state in r²SCAN, but not in the hybrids. \"HSE06, relaxed\" has each structure converged again in HSE06. The search alone was at the k-point (½, ½, ½). A site is named by the metals about its O in the perfect film. A vacancy's site is the O's place that is left over when all O are matched to those by the least movement. The vacancy was relaxed at every O, and again with each near O halfway into it. Further starts came from a learned potential, which relaxed nine hard shakes at every O, and annealed the 16 lowest sites for 16 ps at up to 900 K. The neutral vacancy was relaxed at every O and about the lowest ionised forms, with metals drawn together, but had no anneal of its own, which may raise the level. A neutral form counts only if it keeps its electrons, though one that gives them to the conduction band may lie lower. A minimum or a hop wasn't kept if its atoms that move over 0.5 Å (16 or more, for a neutral form) form a chain across the cell, and so join their own images. A glass can relax for good when it's disturbed. So at low or limiting minima the defect was undone and the film relaxed, and any gain of over 0.05 eV was added back there, and at each minimum that is nearer to that film than to the first. That test can miss a gain, so a low site may still owe some of its depth to one. It can also find a gain that a form hadn't taken, which puts that form too high. A vacancy's O was put back in its own place and in other holes, 24 of them for the lowest sites. Hops between those minima were then tried in rounds, the likeliest to carry the flow first, by nudged elastic bands, and each saddle was converged and relaxed down both sides. It gets the lesser of their gains, and lies no lower than either. A converged elastic band also joins its own ends, at its top, and a low one that failed to was run longer, with twice the images. A band can step over a narrow saddle or a gain, or pass through a minimum or a hop that spans the cell, and so may join its ends too low. A minimum's chain across the cell was counted from the first film. But once the search had ended, up to two refused minima of charge +2 were tested further, if they lay over 0.05 eV under the lowest and had no chain as counted from a film that had relaxed for good. Each was kept if it stayed that low after more tests for a gain, and also after allowing for its change against plain vacancies in a cell four times as large. A gain that those tests found was also added back at any kept minimum that is nearer to its film than to every earlier one. The long-range barrier is the top of the lowest way that was found from a site to its own periodic image, over the cell's lowest site, without the zero-point energy. The diffusivity D is that of one defect in equilibrium on the whole periodic network, as the mean of three axes. The search aims at the lowest way in any direction, so D is often that of one channel, which repeats from cell to cell. Rates are from harmonic transition-state theory with quantum modes and no thermal expansion, times Skodje and Truhlar's tunnelling factor for a parabolic barrier. A prefactor is one saddle's rate divided by exp(−barrier/kT), so it includes the zero-point energy, which the barrier leaves out. Every method's rate has r²SCAN's prefactor, in which any other mode within 15 cm⁻¹ of zero counts as 15. The modes are the whole cell's, at the search's settings. A site's share of the time includes its vibrations' free energy, and a rate from the lowest site counts only for that site's share. Only the sites and saddles that matter most were converged at 540 eV, and have their own hybrids and modes. The rest keep the search's energies, moved as those moved on average, though a hybrid can reorder them by a few tenths of an eV. A linear fit of ours, of the hybrids' energies to interatomic distances, then picked any further minima of charge +2 that a hybrid might put under the lowest, and up to three of those were converged too. One was passed over if it lay in another relaxed film, or if its own or a neighbour's undoing showed a gain in r²SCAN, or by that fit one of over half its depth in a hybrid. No value is the fit's. It also picked saddles to converge, where their assumed heights made a hybrid's way across seem too low or too high. A step's free energy is never taken as lower than that of either end. Where unconverged minima more than halved D in that way, the weightiest were converged too. A missed hop would make D too low, and a missed deeper site too high. A real film also has rarer and deeper sites than one cell, and other defects that trap, so fewer defects should move more slowly there. A formation energy has the Fermi level at the same method's conduction edge, with the atoms at rest, counts O from ½O₂ and H from ½H₂, and has Kumagai and Oba's correction for a charge's images, as the mean over the cell's converged structures at that charge. The level is the Fermi level at which the lowest forms that were found at the two charges tie, wherever they lie in the cell. It's counted from that edge, so one in the gap is negative. D is the vacancy's, as the net flow of O that it carries, and not a tracer's. D at the edge is for the Fermi level at the conduction edge, if the ionised vacancy freely becomes the cell's lowest neutral one, which is assumed not to move. That one's hops would raise it, and a lower neutral form would lower it. It leaves out the charge +1, and the change in vibrations between those two. In, Ga and Zn count as bonded to O within 2.65, 2.35 and 2.5 Å, and to H within 2.45, 2.2 and 2.25. A bond to O is broken or made if it passes that by 0.15 Å on both sides.", "film's_making": "The film is modelled by 6 cubic, periodic and stoichiometric cells of 156 atoms, with no surface and no hydrogen of their own. A learned potential cooled each from a melt, at 10 K/ps from 1,900 to 700 K, at no pressure. 2 more of this film's cells were dropped for beginning to crystallise. r²SCAN relaxed the cells to zero pressure, though a cube keeps a shear stress of about 1 GPa, and aged them: it put a vacancy (neutral, and +2) or a proton at each O, or a hydride beside each metal atom, relaxed, undid that and relaxed again, and kept any form that was over 0.04 eV lower with no O–O or metal–metal bond. A wider search can still find lower ones. A sputtered or ALD film isn't made so, and its structure may differ.", "known_errors": "An ionised vacancy's change fills much of so small a cell, so one cell's figures are rough. In six cells of different compositions, r²SCAN's search went on with more starts at every O, about 65% more hops and a longer anneal at 1,000 K. That found a lower way across in three, by 0.10 to 0.32 eV, and moved the barrier by 0.13 eV (root mean square; 9%) and D at 300 °C by 0.9 of a decade. In 12 cells the lowest site and the two weightiest saddles were converged again in a cell eight times as large, in r²SCAN at the lower cutoff and with no new search. The heights of 19 saddles moved by 0.27 eV (root mean square; 19% of the mean barrier), and by up to 0.8, while 5 didn't converge. None of those cells was of lowered density. A minimum that is nearer to several relaxed films than to the first takes the greatest of their gains, which may be too much. At the search's own sites every method takes r²SCAN's gain, which the lowest has in about a third of the cells. Some of a site's depth in a hybrid may be a gain of the film's that r²SCAN lacks. The remaining tests were of single hops in such films. At the full cutoff and with opposite finite differences, 12 hops' r²SCAN prefactors moved by 0.08 of a decade (root mean square; 20%), but the harmonic approximation itself wasn't tested. At the same structures, 31 r²SCAN barriers differed in VASP by 0.05 eV (root mean square; 6%). Against the RPA at the same structures, 36 barriers of defects with H were on average 12% lower in r²SCAN, and 7 to 8% in HSE06 and DD-PBE0, while HISS's scattered by 12%. For 24 of bare vacancies, the root mean square difference was 5% in HSE06 and DD-PBE0, 10% in r²SCAN and 14% in HISS.", "lab_check": "We found no measured barrier or rate that is known to be this defect's, so these values are unchecked. Models of films' anneals and transistors' drift that were built on like calculations have missed their tests against measurements.", "cell": {"name": "cell 5", "atoms": "In12 Ga12 Zn48 O84", "side_Å": 12.55, "film's_density_g/cm³": 5.7, "defects_per_cm³": "5e+20"}, "search": "629 relaxations and 630 tried hops gave 501 minima and 313 saddles that were kept. Of those, 7 sites and 12 tops were converged at 540 eV and kept, which in r²SCAN at 300 °C have 96% of the defect's time and 79% of the resistance. The main ones are given.", "lowest_sites": [{"site": "O 122 (Zn4)", "film's_change": {"furthest_move": "Zn by 0.79 Å", "move_over_0.5_Å": "3 Zn and 2 O", "bonds_broken": "1 In–O and 1 Zn–O", "bonds_made": "2 Zn–O"}, "over_the_lowest_eV": {"r²SCAN": 0.0, "HSE06": 0.0, "DD-PBE0": 0.0, "HISS": 0.03, "HSE06, relaxed": 0.0}, "share_of_the_defect's_time_in_r²SCAN": {"100 °C": "35%", "400 °C": "17%"}, "notes": ["Here or in a minimum beside it the film itself has relaxed for good, for which 0.21 eV, from the search, was added to every method's energy."]}, {"site": "O 122 (Zn4)", "film's_change": {"furthest_move": "Zn by 0.80 Å", "move_over_0.5_Å": "4 Zn and 3 O", "bonds_broken": "1 In–O and 2 Zn–O", "bonds_made": "3 Zn–O"}, "over_the_lowest_eV": {"r²SCAN": 0.05, "HSE06": 0.07, "DD-PBE0": 0.08, "HISS": 0.2, "HSE06, relaxed": 0.07}, "share_of_the_defect's_time_in_r²SCAN": {"100 °C": "22%", "400 °C": "17%"}, "notes": ["Here or in a minimum beside it the film itself has relaxed for good, for which 0.24 eV, from the search, was added to every method's energy."]}, {"site": "O 122 (Zn4)", "film's_change": {"furthest_move": "O by 0.67 Å", "move_over_0.5_Å": "5 O and 2 Zn", "bonds_broken": "2 Zn–O", "bonds_made": "1 In–O and 2 Zn–O"}, "over_the_lowest_eV": {"r²SCAN": 0.06, "HSE06": 0.07, "DD-PBE0": 0.08, "HISS": 0.13}, "share_of_the_defect's_time_in_r²SCAN": {"100 °C": "35%", "400 °C": "40%"}, "notes": ["Converging it again in HSE06 moved an atom by 1.0 Å, to the same structure as another site, so it has no value of its own in relaxed HSE06."]}, {"site": "O 122 (Zn4)", "film's_change": {"furthest_move": "Zn by 0.77 Å", "move_over_0.5_Å": "4 Zn and 3 O", "bonds_broken": "1 In–O and 2 Zn–O", "bonds_made": "4 Zn–O"}, "over_the_lowest_eV": {"r²SCAN": 0.08, "HSE06": 0.02, "DD-PBE0": 0.02, "HISS": 0.0, "HSE06, relaxed": 0.02}, "share_of_the_defect's_time_in_r²SCAN": {"100 °C": "2%", "400 °C": "3%"}, "notes": ["Here or in a minimum beside it the film itself has relaxed for good, for which 0.21 eV, from the search, was added to every method's energy."]}], "lowest_way_across_in_r²SCAN": {"steps": 14, "sites": "O 146 (InZn3), O 122 (Zn4), O 146 (InZn3), O 87 (InGaZn), O 91 (InZn3), O 113 (InZn3), O 86 (In3), O 146 (InZn3)"}, "limiting_steps": [{"step": "O moves into the vacancy", "top": "a saddle", "sites": ["InZn3", "InGaZn"], "O_moves_Å": 1.54, "film's_change": {"furthest_move": "O by 1.54 Å", "move_over_0.5_Å": "12 O, 1 Ga and 4 Zn", "bonds_broken": "3 In–O, 1 Ga–O and 5 Zn–O", "bonds_made": "4 In–O, 1 Ga–O and 8 Zn–O"}, "moving_O's_metals": "Zn at 1.92 Å (4 O), Zn at 1.97 Å (4 O), Zn at 2.04 Å (4 O)", "atoms_within_3.5_Å_of_the_moving_O_xyz": "O 0.00 0.00 0.00; Zn 1.25 -0.16 -1.45; Zn -0.06 -1.89 0.55; Zn -1.68 0.71 -0.90; Ga 0.67 0.28 2.29; O 1.48 -1.30 1.90; O -1.01 0.89 2.62; O -1.10 2.73 -0.38; O 1.53 1.70 -1.98; O -3.05 0.32 0.41; O -1.75 -2.19 1.34; O 0.72 -1.56 -2.67; Zn -1.35 2.51 1.60; Ga 0.54 3.03 -1.21; O 1.53 -2.99 -0.03; O 1.88 1.67 2.26; In 3.09 -1.49 0.56", "imaginary_wavenumber_cm⁻¹": 89, "over_the_lowest_site_eV": {"r²SCAN": 1.26, "HSE06": 1.46, "DD-PBE0": 1.5, "HISS": 1.79, "HSE06, relaxed": 1.46}, "prefactor_from_r²SCAN's_lowest_site_THz": {"100 °C": 38.0, "200 °C": 30.0, "300 °C": 26.0, "400 °C": 25.0}, "share_of_the_network's_resistance_in_r²SCAN": {"100 °C": "54%", "400 °C": "33%"}}, {"step": "the film rearranges about the defect", "top": "a saddle", "sites": ["InZn2"], "O_moves_Å": 0.71, "film's_change": {"furthest_move": "Ga by 0.90 Å", "move_over_0.5_Å": "1 Ga and 2 O", "bonds_broken": "1 Ga–O", "bonds_made": "1 Ga–O"}, "moving_O's_metals": "Zn at 1.91 Å (4 O), Zn at 1.91 Å (5 O), Zn at 1.96 Å (4 O)", "atoms_within_3.5_Å_of_the_moving_O_xyz": "O 0.00 0.00 0.00; Zn 1.48 1.17 0.28; Zn 0.56 -1.80 -0.32; Zn -1.85 0.14 0.63; Ga -1.23 0.27 -2.25; O -0.51 -1.39 -2.35; O -2.58 0.68 -1.10; O 0.75 1.91 2.05; O -0.09 -3.17 0.93; O -2.57 -1.41 1.55; O 1.97 2.49 -1.10; O -0.32 1.68 -2.94; Zn -0.99 -2.23 2.38; O 3.31 0.52 0.76; Zn -1.16 2.69 1.80; Zn 1.09 0.40 3.28; O 2.55 -2.20 0.96", "imaginary_wavenumber_cm⁻¹": 140, "over_the_lowest_site_eV": {"r²SCAN": 1.41, "HSE06": 1.5, "DD-PBE0": 1.55, "HISS": 1.85, "HSE06, relaxed": 1.5}, "prefactor_from_r²SCAN's_lowest_site_THz": {"100 °C": 170.0, "200 °C": 130.0, "300 °C": 120.0, "400 °C": 110.0}, "share_of_the_network's_resistance_in_r²SCAN": {"100 °C": "7%", "400 °C": "20%"}}, {"step": "O moves into the vacancy", "top": "a saddle", "sites": ["In3", "InZn3"], "O_moves_Å": 1.99, "film's_change": {"furthest_move": "O by 1.99 Å", "move_over_0.5_Å": "2 O and 1 Zn", "bonds_broken": "1 In–O and 3 Zn–O", "bonds_made": "2 In–O and 1 Zn–O"}, "moving_O's_metals": "Zn at 1.89 Å (4 O), In at 2.03 Å (5 O), In at 2.25 Å (6 O)", "atoms_within_3.5_Å_of_the_moving_O_xyz": "O 0.00 0.00 0.00; Zn -0.71 0.27 1.73; In 1.05 -1.69 -0.39; In -0.55 2.08 -0.64; O -0.61 2.22 1.44; Zn -2.41 -1.22 -0.35; O -1.00 1.04 -2.34; O -1.06 -2.59 -0.28; O 1.60 2.01 -1.17; O -2.64 -0.23 1.41; Zn -0.44 -0.68 -2.95; O 1.45 -1.10 -2.48; O 3.05 -1.06 -0.04; O 0.27 -0.59 3.19; In 2.64 1.87 0.56; Zn 2.42 0.73 -2.37", "imaginary_wavenumber_cm⁻¹": 98, "over_the_lowest_site_eV": {"r²SCAN": 1.27, "HSE06": 1.38, "DD-PBE0": 1.41, "HISS": 1.61, "HSE06, relaxed": 1.38}, "prefactor_from_r²SCAN's_lowest_site_THz": {"100 °C": 120.0, "200 °C": 100.0, "300 °C": 97.0, "400 °C": 93.0}, "share_of_the_network's_resistance_in_r²SCAN": {"100 °C": "8%", "400 °C": "2%"}, "sets_the_barrier_in": ["r²SCAN", "HSE06", "DD-PBE0", "HISS", "HSE06, relaxed"]}], "long-range_barrier_eV": {"r²SCAN": 1.27, "HSE06": 1.38, "DD-PBE0": 1.41, "HISS": 1.61, "HSE06, relaxed": 1.38}, "its_range_across_methods": {"eV": 0.34, "percent_of_their_mean": 24}, "that_barrier_plus_the_lowest_site's_formation_energy_eV": {"r²SCAN": 3.34, "HSE06": 3.65, "DD-PBE0": 4.49, "HISS": 4.73, "HSE06, relaxed": 3.7}, "plainly_relaxed_vacancies_over_the_lowest_site_in_r²SCAN_eV": {"least": 0.0, "median": 1.61}, "level_(+2/0)_between_the_lowest_forms,_from_the_conduction_edge_eV": {"r²SCAN": 0.34, "HSE06": 0.11, "DD-PBE0": -0.27, "HISS": -0.11, "HSE06, relaxed": 0.09}, "diffusivity": {"100 °C": {"log10_of_D_in_cm²/s": {"r²SCAN": -18.3, "HSE06": -20.1, "DD-PBE0": -20.3, "HISS": -21.8, "HSE06, relaxed": -19.9}, "range_in_decades": 3.5, "log10_of_D_at_the_edge": {"r²SCAN": -18.3, "HSE06": -20.1, "DD-PBE0": -27.2, "HISS": -24.5, "HSE06, relaxed": -19.9}}, "200 °C": {"log10_of_D_in_cm²/s": {"r²SCAN": -14.8, "HSE06": -16.1, "DD-PBE0": -16.4, "HISS": -17.4, "HSE06, relaxed": -15.9}, "range_in_decades": 2.5, "log10_of_D_at_the_edge": {"r²SCAN": -14.8, "HSE06": -16.1, "DD-PBE0": -21.6, "HISS": -19.3, "HSE06, relaxed": -15.9}}, "300 °C": {"log10_of_D_in_cm²/s": {"r²SCAN": -12.5, "HSE06": -13.5, "DD-PBE0": -13.7, "HISS": -14.5}, "range_in_decades": 2.0, "log10_of_D_at_the_edge": {"r²SCAN": -12.5, "HSE06": -13.5}}, "400 °C": {"log10_of_D_in_cm²/s": {"r²SCAN": -10.9, "HSE06": -11.7, "DD-PBE0": -11.9, "HISS": -12.6, "HSE06, relaxed": -11.5}, "range_in_decades": 1.7, "log10_of_D_at_the_edge": {"r²SCAN": -10.9, "HSE06": -11.7, "DD-PBE0": -15.3, "HISS": -13.7, "HSE06, relaxed": -11.5}}}, "Arrhenius_fit_of_D": {"activation_energy_eV": {"r²SCAN": 1.23, "HSE06": 1.39, "DD-PBE0": 1.4, "HISS": 1.53, "HSE06, relaxed": 1.4}, "log10_of_D0_in_cm²/s": {"r²SCAN": -1.7, "HSE06": -1.3, "DD-PBE0": -1.5, "HISS": -1.1, "HSE06, relaxed": -1.0}}, "notes": ["The defect was undone at 51 minima of charge +2, and gains of up to 0.24 eV were added back at 21 of all 501. Without that, r²SCAN's barrier in the search would be 1.48 eV and not 1.27.", "At 1 of these sites and saddles the modes failed, or didn't suit a minimum or a saddle, so the others' stand in."], "run_times": ["rough r²SCAN relaxations of a search, in our DFT code, 159 runs (156 atoms): 52 to 1,582 s each on 4 vCPUs (AMD EPYC, Intel Xeon).", "rough r²SCAN searches for saddles, from guesses or nudged elastic bands, with their descents, in our DFT code, 242 runs (155 atoms): 185 to 6,323 s each on 4 vCPUs (AMD EPYC, Intel Xeon).", "rough r²SCAN nudged elastic bands with twice the images, and their saddles and descents, in our DFT code, 3 runs (155 atoms): 350 to 847 s each on 8 vCPUs (AMD EPYC).", "r²SCAN relaxation and single point, in our DFT code, 7 runs (155 atoms): 150 to 273 s each on 8 vCPUs (AMD EPYC, Intel Xeon).", "single points in HSE06, DD-PBE0, HISS, with the search for lower states, in our DFT code, 19 runs (155 atoms): 37 to 58 s each on one H100.", "HSE06 relaxation and single point, in our DFT code, 7 runs (155 atoms): 21 to 27 s each on one H100.", "the whole cell's rough r²SCAN force constants, by finite differences, in our DFT code, 19 runs (155 atoms): 117 to 146 s each on one H100.", "r²SCAN saddle search and single point, in our DFT code, 12 runs (155 atoms): 170 to 610 s each on 8 vCPUs (AMD EPYC, Intel Xeon).", "HSE06 saddle search and single point, in our DFT code, 12 runs (155 atoms): 25 to 31 s each on one H100.", "the molecule O₂ in each method, in our DFT code (2 atoms): 50 s on one H200."]}